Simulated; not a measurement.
{"material": "amorphous Ge₃₇Ga₁₅Sb₆S₄₂", "family": "chalcogenide glasses", "design": {"Ge": 37, "As": 0, "Sb": 6, "Si": 0, "Ga": 15, "chalcogens": {"S": 100}}, "nominal_atomic_percent": {"Ge": 37, "Ga": 15, "Sb": 6, "S": 42.0}, "method": "One small cell of this glass, which a learned potential quenched from the melt. r²SCAN-D3 in the DFT code relaxed the atoms without spin, in a cell whose volume the potential had set, and HSE06 was run on the result. A gap lies between a cell's highest filled and lowest empty levels at Γ. The gap without tail states leaves about four orbitals per hundred atoms out of each band. The formation energy is from the elements' crystals, with no correction. The quench is many orders of magnitude faster than any real melt's, and the glass has no hydrogen or pores, so a deposited film may be denser or lighter. This composition may crystallise or unmix when it is really melted. In tests r²SCAN-D3 lowered the potential's resting cells by 20 to 75 meV/atom, so the potential's structures are approximate.", "check_against_measurements": "None of these values has been checked against measurements.", "atoms_in_the_cell": {"Ga": 11, "Ge": 29, "S": 33, "Sb": 5}, "shows_crystalline_order": false, "formation_energy_ev_per_atom": -0.257, "r2scan_gap_ev": 0.503, "r2scan_gap_without_tail_states_ev": 1.629, "hse06_gap_ev": 0.731, "hse06_gap_without_tail_states_ev": 2.021, "relaxation": {"converged": true, "steps": 12, "energy_change_ev": -2.771, "largest_force_left_ev_per_angstrom": 0.037}, "structure_from_the_learned_potential": {"cubic_cell_side_angstrom": 12.383, "positions_angstrom": {"Ga": [[2.814, 5.632, 11.748], [0.098, 2.413, 1.924], [6.653, 10.141, 1.281], [1.779, 7.712, 1.411], [6.6, 9.015, 8.453], [2.539, 5.184, 8.411], [3.964, 10.932, 9.414], [10.657, 0.83, 10.95], [1.08, 11.146, 2.083], [6.462, 0.613, 2.694], [0.796, 11.108, 8.405]], "Ge": [[6.186, 3.997, 2.132], [5.471, 8.278, 12.379], [1.436, 4.437, 4.357], [6.424, 4.643, 10.764], [10.649, 8.133, 3.065], [7.802, 10.766, 5.107], [9.417, 3.809, 8.863], [5.977, 4.559, 8.361], [0.847, 0.809, 5.685], [1.122, 2.473, 10.428], [2.83, 0.986, 4.122], [10.596, 9.568, 0.963], [0.793, 8.01, 3.621], [8.772, 8.521, 4.69], [5.724, 0.825, 11.377], [7.509, 6.088, 1.806], [5.209, 3.15, 12.313], [6.373, 6.788, 7.272], [8.578, 10.329, 12.064], [5.511, 3.946, 4.604], [12.356, 7.531, 10.15], [12.342, 9.571, 11.566], [7.291, 6.698, 11.831], [11.671, 11.2, 5.209], [5.09, 6.363, 5.174], [8.093, 0.682, 8.2], [5.269, 10.72, 5.397], [6.679, 7.544, 3.645], [2.525, 6.607, 5.023]], "S": [[12.355, 11.639, 10.59], [7.546, 3.046, 7.504], [4.029, 3.632, 7.687], [10.323, 1.53, 8.774], [8.888, 0.133, 6.039], [0.62, 6.421, 12.128], [11.68, 2.606, 12.077], [3.64, 0.431, 10.526], [11.279, 11.522, 1.852], [2.312, 9.564, 8.88], [3.711, 6.44, 9.894], [5.614, 11.099, 7.748], [5.239, 0.626, 4.67], [1.452, 10.197, 4.149], [8.094, 11.392, 2.899], [10.963, 2.006, 3.568], [0.766, 4.575, 2.235], [3.793, 6.586, 1.203], [3.36, 3.24, 3.939], [2.922, 3.401, 12.035], [5.236, 12.013, 1.015], [7.742, 2.385, 2.249], [8.381, 3.479, 10.948], [8.948, 5.041, 4.834], [5.494, 9.543, 10.475], [1.819, 0.614, 7.686], [11.647, 10.019, 7.161], [0.582, 4.319, 9.198], [1.987, 9.831, 0.377], [1.645, 6.781, 7.051], [1.975, 0.888, 1.9], [8.785, 0.187, 11.978], [5.284, 9.185, 2.985]], "Sb": [[9.038, 6.742, 6.659], [9.989, 5.572, 2.623], [11.806, 3.061, 5.608], [9.021, 9.681, 9.436], [9.562, 7.059, 10.235]]}}, "structure_relaxed_by_dft": {"cubic_cell_side_angstrom": 12.383, "positions_angstrom": {"Ga": [[2.583, 5.575, 11.486], [0.234, 2.42, 1.819], [6.874, 10.548, 1.304], [1.601, 7.714, 1.278], [6.42, 9.01, 8.815], [2.767, 5.143, 8.275], [3.819, 10.958, 9.5], [10.658, 0.794, 10.948], [1.046, 11.174, 2.012], [6.337, 0.681, 2.913], [0.668, 10.973, 8.358]], "Ge": [[6.113, 4.037, 2.266], [5.314, 7.908, 0.009], [1.578, 4.43, 4.241], [6.591, 4.704, 10.789], [10.591, 8.119, 3.072], [7.576, 10.744, 5.295], [9.685, 3.867, 9.061], [6.155, 4.728, 8.366], [0.702, 0.733, 5.759], [1.748, 2.269, 10.466], [2.738, 1.05, 4.302], [10.586, 9.67, 1.036], [0.771, 8.009, 3.572], [8.685, 8.627, 4.647], [5.838, 1.025, 11.531], [7.6, 5.938, 1.801], [5.283, 3.352, 12.353], [6.314, 6.958, 7.252], [8.625, 10.359, 12.027], [5.623, 4.082, 4.755], [12.199, 7.485, 10.04], [12.192, 9.471, 11.552], [7.447, 6.72, 11.893], [11.628, 11.075, 5.041], [5.011, 6.508, 5.076], [7.998, 0.89, 8.321], [5.028, 10.365, 5.639], [6.703, 7.53, 3.462], [2.4, 6.64, 5.003]], "S": [[12.21, 11.509, 10.55], [7.817, 3.372, 7.543], [4.348, 3.664, 7.583], [10.339, 1.51, 8.783], [8.783, 12.348, 6.288], [0.483, 6.376, 12.037], [12.042, 2.399, 11.937], [3.908, 0.713, 10.304], [11.273, 11.662, 1.798], [2.261, 9.533, 8.971], [3.798, 6.414, 9.865], [5.535, 11.014, 7.892], [4.866, 0.244, 4.71], [1.475, 10.161, 4.026], [7.994, 11.498, 3.131], [11.004, 2.177, 3.352], [1.026, 4.537, 2.112], [3.658, 6.608, 0.954], [3.467, 3.177, 4.033], [2.995, 3.426, 12.16], [5.236, 12.186, 1.053], [7.626, 2.4, 2.506], [8.487, 3.505, 11.064], [8.829, 4.987, 4.814], [5.248, 9.617, 10.881], [1.606, 0.565, 7.78], [11.604, 9.958, 7.023], [1.006, 4.045, 9.247], [1.849, 9.817, 0.292], [1.555, 6.619, 7.045], [2.076, 0.862, 2.056], [8.748, 0.263, 12.016], [5.42, 9.001, 2.114]], "Sb": [[8.962, 6.786, 6.521], [10.03, 5.496, 2.667], [11.923, 3.104, 5.431], [8.891, 9.754, 9.467], [9.405, 7.036, 10.03]]}}, "run_times": ["a learned potential's quench at 0.5 K/ps in LAMMPS, 4 melts to a run, 4 runs (400 atoms): 7,050 to 7,410 s each on 4 vCPUs (AMD EPYC).", "a learned potential's quench of 6 small cells in LAMMPS (78 atoms): 271 s on 4 vCPUs (AMD EPYC).", "r²SCAN-D3 relaxation, 6 runs (78 to 82 atoms): 110 to 239 s each on 16 vCPUs (AMD EPYC, Intel Xeon).", "r²SCAN-D3 single point, 6 runs (78 to 82 atoms): 8 to 22 s each on 16 vCPUs (AMD EPYC, Intel Xeon).", "HSE06 single point, 6 runs (78 to 82 atoms): 20 to 51 s each on 16 vCPUs (AMD EPYC, Intel Xeon)."]}